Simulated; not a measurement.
{"film": "amorphous In–Ga–Zn oxide (In:Ga:Zn = 3:2:1)", "defect": "one H in an oxygen vacancy", "series": "Single H atoms in oxygen vacancies in amorphous In–Ga–Zn oxide (In:Ga:Zn = 3:2:1), from site to site", "method": "Plane-wave PAW DFT in our DFT code, at the one k-point (¼, ¼, ¼) and at the film's own fixed lattice. r²SCAN found the structures, with the middle of a smooth cutoff at 330 eV in the searches and then at 540 eV. HSE06, DD-PBE0 and HISS are single points at those structures, at 510 eV. DD-PBE0 has 1/ε∞ = 0.267 of exact exchange, by the film's calculated ε∞, and HISS is a double range-separated hybrid. An even number of electrons was relaxed without spin, and then tested for a lower magnetic state in r²SCAN, but in the hybrids only at saddles with a narrow gap. \"HSE06, relaxed\" is no single point, but has each structure converged again in HSE06. At each charge DFT relaxed starting structures about the site, and for a full shell that stayed there a learned potential proposed more. The lowest form at the site was taken, which needn't be the lowest in the cell. Where hops were searched, it then settled, step by step, into any lower minimum that it reaches with its electrons kept, either over less than 0.2 eV or, if that minimum is no hop away, by a way no higher than its lowest hop. Values are for the settled form unless they say otherwise. Only forms with the H on metal were searched, and a hydroxyl beside trapped electrons may lie lower. Further electrons count as the defect's if a metal within 4.2 Å of the H has a good share of them, so their trap may be a new bond beside it. Some starts at −1 moved metals or an O by 1 to 3 Å to make room for one, and how fast such a form arises is unknown. The learned potential followed up only the first round of those starts, and only where that gave a new or lower form. A hop moves an O or H by over 1.5 Å to another site, or changes what an H is bonded to. It keeps any trapped electrons at every minimum and saddle on its way, and in r²SCAN has a barrier back of at least 0.15 eV. Its barrier is r²SCAN's highest saddle over the start, with no zero-point energy or correction for images. Where it has several, those within 0.1 eV of that one were tested too, and some lower ones, as where its prefactor is large. Its rate adds the waiting time over any of them that lengthens the wait by a quarter or more in some method. An untested one may still be the slowest. A rate is along that one way, and counts no time in any minimum but the start. A hop's end may fall further. A single hop may be undone, so these aren't the activation energies of diffusion. Climbing-image nudged elastic bands (NEBs) ran towards the likeliest neighbouring minima. A saddle was sought at each hump, and any that converged was relaxed down both sides, until saddles, or NEBs with no hump, joined the two ends, or a few rounds had run. The lowest hops found are given, with each sort of end in turn. Rates are from harmonic transition-state theory with quantum modes and no thermal expansion, times Skodje and Truhlar's tunnelling factor for a parabolic barrier. A prefactor is one saddle's rate divided by exp(−barrier/kT), so it includes the zero-point energy, which the barrier leaves out. Every method's rate has r²SCAN's prefactor, in which any other mode within 15 cm⁻¹ of zero counts as 15. The modes are the whole cell's, at the lower cutoff. Structures and charges are r²SCAN's. In, Ga and Zn count as bonded to O within 2.65, 2.35 and 2.5 Å, and to H within 2.45, 2.2 and 2.25. A bond to O is broken or made if it passes that by 0.15 Å on both sides. Coordinates are in Å from the O, the vacant site, the H or the middle of two H.", "film's_making": "The film is modelled by 8 cubic, periodic and stoichiometric cells of 174 atoms, with no surface and no hydrogen of their own. A learned potential cooled each from a melt, at 10 K/ps from 1,900 to 700 K, at no pressure. r²SCAN relaxed the cells to zero pressure, though a cube keeps a shear stress of about 1 GPa, and aged them: it put a vacancy (neutral, and +2) or a proton at each O, or a hydride beside each metal atom, relaxed, undid that and relaxed again, and kept any form that was over 0.04 eV lower with no O–O or metal–metal bond. A wider search can still find lower ones. A sputtered or ALD film isn't made so, and its structure may differ.", "known_errors": "At 34 sites r²SCAN's search was repeated with twice the effort and another seed. Of their 50 lowest barriers, 37 stayed within 0.05 eV. The rest moved by a median of 24%, and three several-fold, mostly as the defect began in another form. At the full cutoff and with opposite finite differences, 12 hops' r²SCAN prefactors moved by 0.08 of a decade (root mean square; 20%), but the harmonic approximation itself wasn't tested. Converged again in cells eight times as large, in r²SCAN at the lower cutoff, 61 barriers moved by 0.10 eV (root mean square; 12% of their mean), and most where the defect rearranges the film widely. Nine more had saddles whose filled level lay over r²SCAN's conduction edge or within 0.3 eV of it, and at least four of those ionised. Even with their electrons kept at the defect, the nine fell by 25% on average (17% in HSE06 at those structures), and two by over 75%. At the same structures, 31 r²SCAN barriers differed in VASP by 0.05 eV (root mean square; 6%). Against the RPA at the same structures, 36 barriers of defects with H were on average 12% lower in r²SCAN, and 7 to 8% in HSE06 and DD-PBE0, while HISS's scattered by 12%. For 24 of bare vacancies, the root mean square difference was 5% in HSE06 and DD-PBE0, 10% in r²SCAN and 14% in HISS.", "lab_check": "We found no measured barrier or rate that is known to be this defect's, so these values are unchecked. Models of films' anneals and transistors' drift that were built on like calculations have missed their tests against measurements.", "cell": {"atoms": "In36 Ga24 Zn12 O102", "side_Å": 12.99, "film's_density_g/cm³": 6.15}, "site": "cell 3, site 118 (In2Ga2), an O that was chosen at random, apart from its cell's others", "charges": [{"charge": "+1", "start": {"vacant_O_site_in_the_perfect_film,_which_isn't_the_chosen_one": {"its_metals_(and_how_many_O_each_has)": "Ga at 1.89 Å (4 O), Zn at 1.94 Å (4 O), In at 2.11 Å (6 O), In at 2.19 Å (6 O)", "Bader_charge_e": -1.3, "electron's_potential_energy_over_the_mean_at_O_eV": -0.05}, "hydrogen_is": "H on metal", "hydrogen": [{"nearest_O_Å": 2.506, "its_metals": "Ga at 1.69 Å (4 O), In at 1.91 Å (5 O)", "Bader_charge_e": -0.47}]}, "search": "106 relaxations at neighbouring places, 61 NEBs and 62 saddles", "ionising": "It can give electrons to the conduction band, as it becomes a hydroxyl. In r²SCAN the lowest such way found has its top 1.40 eV over the start. That is only an upper bound, and has no rate, since the band lies well over its true edge at this k-point.", "hops": [{"hop": "H moves among the metals", "saddles_on_the_way": 5, "at_the_highest": "a rearrangement on the way", "H_moves_Å": [2.2], "film's_change": {"furthest_move": "O by 0.96 Å", "move_over_0.5_Å": "5 O and 1 In", "bonds_broken": "2 In–O, 1 Ga–O and 1 Zn–O", "bonds_made": "2 In–O and 2 Zn–O"}, "saddle": {"its_unstable_mode_moves_most": "H", "hydrogen": [{"nearest_O_Å": 2.513, "its_metals": "In at 1.85 Å (5 O), In at 2.45 Å (5 O)", "Bader_charge_e": -0.48}], "atoms_within_3.5_Å_of_the_moving_H_xyz": "H 0.00 0.00 0.00; In -1.76 0.33 -0.48; Ga 0.04 -0.78 2.11; Ga 1.41 0.13 -1.92; In 0.91 2.06 0.97; O 1.54 0.28 1.96; O -1.08 2.27 0.53; O -1.70 -1.10 1.58; O 1.25 -1.67 -1.54; O 2.33 1.09 -0.48; O -0.19 0.59 -2.64; O -2.03 -1.75 -1.04; Ga -0.31 -2.64 -1.93; O 0.65 -2.50 2.15", "imaginary_wavenumber_cm⁻¹": 107}, "end": {"hydrogen_is": "H on metal", "hydrogen": [{"nearest_O_Å": 2.353, "its_metals": "Ga at 1.78 Å (4 O), In at 1.79 Å (4 O)", "Bader_charge_e": -0.46}]}, "end_over_the_start_eV": {"r²SCAN": 0.34, "HSE06": 0.32, "DD-PBE0": 0.32, "HISS": 0.38, "HSE06, relaxed": 0.32}, "barrier_eV": {"r²SCAN": 0.49, "HSE06": 0.43, "DD-PBE0": 0.43, "HISS": 0.47, "HSE06, relaxed": 0.43}, "barrier's_range_across_methods": {"eV": 0.07, "percent_of_their_mean": 15}, "zero-point_change_eV": -0.06, "other_saddles_that_slow_it": [{"over_r²SCAN's_highest_eV": {"r²SCAN": -0.03, "HSE06": -0.01, "DD-PBE0": -0.02, "HISS": -0.06}, "imaginary_wavenumber_cm⁻¹": 92, "zero-point_change_eV": -0.02, "prefactor_THz": {"100 °C": 21.0, "250 °C": 21.0, "400 °C": 20.0}}, {"over_r²SCAN's_highest_eV": {"r²SCAN": -0.03, "HSE06": -0.01, "DD-PBE0": -0.02, "HISS": -0.08}, "imaginary_wavenumber_cm⁻¹": 48, "zero-point_change_eV": -0.01, "prefactor_THz": {"100 °C": 20.0, "250 °C": 22.0, "400 °C": 24.0}}, {"over_r²SCAN's_highest_eV": {"r²SCAN": -0.05, "HSE06": -0.06, "DD-PBE0": -0.07, "HISS": -0.14}, "imaginary_wavenumber_cm⁻¹": 79, "zero-point_change_eV": -0.01, "prefactor_THz": {"100 °C": 34.0, "250 °C": 37.0, "400 °C": 38.0}}, {"over_r²SCAN's_highest_eV": {"r²SCAN": -0.31, "HSE06": -0.3, "DD-PBE0": -0.3, "HISS": -0.37}, "imaginary_wavenumber_cm⁻¹": 82, "zero-point_change_eV": 0.0, "prefactor_THz": {"100 °C": 4.2, "250 °C": 4.3, "400 °C": 4.4}}], "rates": {"100 °C": {"prefactor_THz": 280.0, "log10_of_the_rate_per_second": {"r²SCAN": 6.6, "HSE06": 7.4, "DD-PBE0": 7.5, "HISS": 7.5, "HSE06, relaxed": 7.4}, "range_in_decades": 0.9, "H's_rate_over_D's": 1.0}, "250 °C": {"prefactor_THz": 230.0, "log10_of_the_rate_per_second": {"r²SCAN": 8.4, "HSE06": 9.0, "DD-PBE0": 9.0, "HISS": 9.1, "HSE06, relaxed": 9.0}, "range_in_decades": 0.6, "H's_rate_over_D's": 1.0}, "400 °C": {"prefactor_THz": 210.0, "log10_of_the_rate_per_second": {"r²SCAN": 9.4, "HSE06": 9.9, "DD-PBE0": 9.9, "HISS": 10.0, "HSE06, relaxed": 9.9}, "range_in_decades": 0.5, "H's_rate_over_D's": 1.0}}, "notes": ["Its rates, and H's over D's (in r²SCAN), count the other saddles given too, while the barrier and the prefactor beside them are those of r²SCAN's highest alone. A height over it is from single points at both saddles, as the search left them, with spin tested only at a narrow gap. Relaxed HSE06 takes HSE06's."]}, {"hop": "H moves among the metals", "saddles_on_the_way": 4, "at_the_highest": "a rearrangement on the way", "H_moves_Å": [2.11], "film's_change": {"furthest_move": "O by 1.92 Å", "move_over_0.5_Å": "14 O, 2 In, 2 Zn and 2 Ga", "bonds_broken": "7 In–O, 4 Ga–O and 3 Zn–O", "bonds_made": "6 In–O, 3 Ga–O and 4 Zn–O"}, "saddle": {"its_unstable_mode_moves_most": "O", "hydrogen": [{"nearest_O_Å": 2.463, "its_metals": "Ga at 1.72 Å (4 O), In at 1.95 Å (5 O)", "Bader_charge_e": -0.49}], "moving_O's_metals": "Ga at 1.87 Å (4 O), Zn at 1.98 Å (5 O), In at 2.05 Å (6 O), In at 2.50 Å (8 O)", "atoms_within_3.5_Å_of_the_moving_O_xyz": "O 0.00 0.00 0.00; Ga 0.05 -1.63 0.91; Zn -1.19 -0.56 -1.48; In 0.46 1.97 0.34; In 2.01 -0.20 -1.47; O 2.43 0.96 0.45; O -1.49 -2.27 0.22; O 1.34 -2.39 -0.22; O 0.12 0.08 -2.88; O 1.23 -1.34 2.28; O -2.84 0.08 -0.68; O -0.98 2.56 -1.18; O 1.62 2.04 -1.73; Zn -2.89 0.51 1.24; O 0.86 1.80 2.71; O -1.82 1.75 2.41"}, "end": {"hydrogen_is": "H on metal", "hydrogen": [{"nearest_O_Å": 2.506, "its_metals": "Ga at 1.60 Å (3 O), In at 1.98 Å (4 O)", "Bader_charge_e": -0.47}]}, "end_over_the_start_eV": {"r²SCAN": 0.41, "HSE06": 0.27, "DD-PBE0": 0.26, "HISS": 0.17, "HSE06, relaxed": 0.24}, "barrier_eV": {"r²SCAN": 0.56, "HSE06": 0.48, "DD-PBE0": 0.46, "HISS": 0.41, "HSE06, relaxed": 0.47}, "barrier's_range_across_methods": {"eV": 0.15, "percent_of_their_mean": 32}, "notes": ["It has no rates, as the start or the saddle has another imaginary mode, or the saddle none."]}, {"hop": "from H on metal to a hydroxyl", "saddles_on_the_way": 5, "H_moves_Å": [3.15], "film's_change": {"furthest_move": "O by 1.93 Å", "move_over_0.5_Å": "15 O, 5 In, 3 Ga and 2 Zn", "bonds_broken": "9 In–O, 4 Ga–O and 3 Zn–O", "bonds_made": "6 In–O, 3 Ga–O and 4 Zn–O"}, "saddle": {"its_unstable_mode_moves_most": "H", "hydrogen": [{"nearest_O_Å": 1.484, "its_metals": "Ga at 1.89 Å (3 O), In at 2.15 Å (5 O)", "Bader_charge_e": 0.02}], "atoms_within_3.5_Å_of_the_moving_H_xyz": "H 0.00 0.00 0.00; O -1.03 -1.04 0.27; Ga 1.62 0.49 -0.85; In -1.58 0.87 1.16; O 1.89 -1.29 -0.40; Ga 0.40 -2.37 -0.60; O 0.93 0.96 -2.54; O -0.64 -1.79 -2.15; O -2.36 1.60 -0.61; O -1.11 -0.33 2.88; In 1.51 2.35 1.50; O -0.52 2.62 1.76; O 1.92 0.64 2.65; Zn -0.41 -0.31 -3.35; Ga -0.40 2.42 -2.47", "imaginary_wavenumber_cm⁻¹": 1361}, "end": {"hydrogen_is": "a hydroxyl", "hydrogen": [{"nearest_O_Å": 0.969, "next_O_Å": 1.92, "between_those_O_Å": 2.48, "nearest_O's_metals": "Ga at 2.05 Å (5 O), In at 2.11 Å (5 O)", "Bader_charge_e": 0.59}], "trapped_electrons": {"of_the_highest_filled_level": "Ga with 3 O has 21% (and gains 0.63 e), In with 4 O has 16% (and gains 0.51 e)", "closest_of_those_metals": "Ga–In at 2.63 Å, against 3.29 in the perfect film"}}, "end_over_the_start_eV": {"r²SCAN": 0.64, "HSE06": 0.42, "DD-PBE0": 0.43, "HISS": 0.51, "HSE06, relaxed": 0.42}, "barrier's_range_across_methods": {"eV": 0.41, "percent_of_their_mean": 14}, "zero-point_change_eV": -0.11, "rates": {"100 °C": {"prefactor_THz": 30000.0, "log10_of_the_rate_per_second": {"r²SCAN": -20.6, "HSE06": -21.3, "DD-PBE0": -22.1, "HISS": -26.2, "HSE06, relaxed": -21.2}, "range_in_decades": 5.5, "H's_rate_over_D's": 5.3}, "250 °C": {"prefactor_THz": 6800.0, "log10_of_the_rate_per_second": {"r²SCAN": -10.6, "HSE06": -11.1, "DD-PBE0": -11.6, "HISS": -14.6, "HSE06, relaxed": -11.0}, "range_in_decades": 3.9, "H's_rate_over_D's": 2.4}, "400 °C": {"prefactor_THz": 4100.0, "log10_of_the_rate_per_second": {"r²SCAN": -5.0, "HSE06": -5.4, "DD-PBE0": -5.7, "HISS": -8.0, "HSE06, relaxed": -5.3}, "range_in_decades": 3.1, "H's_rate_over_D's": 1.9}}, "notes": ["Its prefactor is unusually large, as the modes are much softer at the saddle. The harmonic rate may be too high, or another of its saddles may limit it."]}]}], "note_on_the_runs": "A run of rough relaxations has up to four, with the time of all and the steps of the longest.", "run_times": ["rough r²SCAN relaxations of a search, in our DFT code, 30 runs (174 atoms): 279 to 620 s each on 8 vCPUs (AMD EPYC).", "rough r²SCAN bands, with their saddles and descents, in our DFT code, 61 runs (174 atoms): 94 to 2,918 s each on 8 vCPUs (AMD EPYC, Intel Xeon).", "r²SCAN saddle search and single point, in our DFT code, 4 runs (174 atoms): 330 to 793 s each on 8 vCPUs (AMD EPYC, Intel Xeon).", "single points in HSE06, DD-PBE0, HISS, with the search for lower states, in our DFT code, 6 runs (174 atoms): 769 to 1,724 s each on 16 vCPUs (AMD EPYC, Intel Xeon).", "HSE06 saddle search and single point, in our DFT code, 3 runs (174 atoms): 749 to 1,035 s each on 16 vCPUs (AMD EPYC, Intel Xeon).", "r²SCAN relaxation and single point, in our DFT code, 3 runs (174 atoms): 198 to 487 s each on 8 vCPUs (AMD EPYC, Intel Xeon).", "HSE06 relaxation and single point, in our DFT code, 3 runs (174 atoms): 830 to 1,648 s each on 16 vCPUs (Intel Xeon).", "the whole cell's rough r²SCAN force constants, by finite differences, in our DFT code, 6 runs (174 atoms): 198 to 252 s each on one H100.", "the whole cell's rough r²SCAN force constants, by finite differences, in our DFT code, 2 runs (174 atoms): 13,147 to 15,195 s each on 4 vCPUs (AMD EPYC).", "single points in r²SCAN, HSE06, DD-PBE0, HISS, with the search for lower states, in our DFT code, 5 runs (174 atoms): 45 to 77 s each on one H100."]}